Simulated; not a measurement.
{"series": "Adsorption of the halogens on a free monolayer of MoS₂", "what_changes": "the halogen", "about": "These values are gathered from the members' own records, and the series may have further members that aren't given here. A pair of members is compared in the methods that have both. The methods disagree on it if two put it in opposite orders, each by more than any stated margin, and it's otherwise too close to tell if one is within that margin. Signs are counted likewise. A percentage is null where the mean size is within the margin. Agreement between methods doesn't show that they're right.", "quantities": [{"quantity": "adsorption energy, in eV", "methods_and_checks": ["Plane-wave PAW DFT, with one adsorbate in a periodic slab's cell. A learned potential proposed the poses, r²SCAN+rVV10 relaxed the best, and the other functionals took its lowest structure, which they relaxed again on metals and left as it was elsewhere, so another form may be lower in them. Each value is for the lowest structure found in which the adsorbate stays whole, counted from the clean slab and the free adsorbate, and is negative for binding. A member that reacted in every start, or in effect in its lowest structure, is missing. Reactions weren't searched for and no barrier was calculated, so a member with no remark on a lower product may be only metastable too. Members can also differ in their cell, as each one's coverage shows, and unlike surfaces in their slab's thickness and in how fully they're ended."], "members": [{"member": "Cl2", "note": "0.7 per nm²; no bond to the surface; its class is unchecked against measurements", "r²SCAN+rVV10": -0.26, "rev-vdW-DF2": -0.27, "RPBE-D3": -0.24, "HSE06-D3": -0.3, "ωB97M-V": -0.15}, {"member": "Br2", "note": "0.7 per nm²; Br partly bonded to the surface's S at 2.75 Å; its class is unchecked against measurements", "r²SCAN+rVV10": -0.37, "rev-vdW-DF2": -0.38, "RPBE-D3": -0.36, "HSE06-D3": -0.46, "ωB97M-V": -0.2}], "agreement": {"margin": 0.05, "all methods": {"on_each_member's_sign": {"agree": 2, "disagree": 0}, "on_each_pair's_order": {"agree": 0, "disagree": 0, "too_close_to_tell": 1}}, "rev-vdW-DF2 against r²SCAN+rVV10": {"on_each_member's_sign": {"agree": 2, "disagree": 0}, "on_each_pair's_order": {"agree": 1, "disagree": 0}, "mean_difference": -0.01, "mean_absolute_difference_as_percent_of_the_mean_size": 3.2, "mean_absolute_difference_in_changes_between_members_as_percent_of_their_mean_size": 0.0}, "RPBE-D3 against r²SCAN+rVV10": {"on_each_member's_sign": {"agree": 2, "disagree": 0}, "on_each_pair's_order": {"agree": 1, "disagree": 0}, "mean_difference": 0.015, "mean_absolute_difference_as_percent_of_the_mean_size": 4.8, "mean_absolute_difference_in_changes_between_members_as_percent_of_their_mean_size": 9.1}, "HSE06-D3 against r²SCAN+rVV10": {"on_each_member's_sign": {"agree": 2, "disagree": 0}, "on_each_pair's_order": {"agree": 1, "disagree": 0}, "mean_difference": -0.065, "mean_absolute_difference_as_percent_of_the_mean_size": 20.6, "mean_absolute_difference_in_changes_between_members_as_percent_of_their_mean_size": 45.5}, "ωB97M-V against r²SCAN+rVV10": {"on_each_member's_sign": {"agree": 2, "disagree": 0}, "on_each_pair's_order": {"agree": 0, "disagree": 0, "too_close_to_tell": 1}, "mean_difference": 0.14, "mean_absolute_difference_as_percent_of_the_mean_size": 44.4, "mean_absolute_difference_in_changes_between_members_as_percent_of_their_mean_size": 54.5}}}]}